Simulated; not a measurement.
{"formula": "CaBi(BF4)F6", "space_group": "P2_1/c", "property": "elastic stiffness", "method": {"name": "r²SCAN, from the stresses under strains of about 1% with the atoms relaxed, at 0 K", "program": "dft", "known_error": "In our tests of r²SCAN on semiconductors and insulators without moments, the bulk modulus was typically 6% from the measured one (167 crystals), and the shear modulus 4%, mostly too high (57)."}, "notes": ["The constants are the independent ones, in Voigt's notation, with x along a and y in the plane of a and b.", "The first three moduli are a polycrystal's, as Hill's means of Reuss's and Voigt's bounds, and they give the sound speeds and the Debye temperature. The hydrostatic bulk modulus is a single crystal's, in the limit of zero pressure. The minimum conductivity is Cahill's estimate of what vibrations alone would carry in the same solid fully disordered, at high temperature, and isn't the crystal's.", "An elastically stable crystal can still have unstable vibrations.", "The values leave out spin–orbit coupling.", "The remaining notes are on the crystal's structure and ground state.", "The gap of a halide in r²SCAN is typically 25 to 35% too narrow, by our tests."], "caution": "Some of these results are doubtful; see the notes after them.", "values": {"bulk_modulus_GPa": 32.9, "shear_modulus_GPa": 14.5, "young_modulus_GPa": 37.9, "poisson_ratio": 0.31, "elastically_stable": true, "elastic_constants_GPa": {"C11": 67.0, "C12": 23.8, "C13": 19.2, "C22": 66.3, "C23": 32.8, "C33": 39.6, "C44": 26.7, "C55": 9.6, "C66": 16.3, "C15": 4.1, "C25": -0.7, "C35": 6.7, "C46": -0.8}, "density_g_per_cm3": 4.13, "hydrostatic_bulk_modulus_GPa": 29.7, "bulk_modulus_bounds_GPa": [29.7, 36.1], "shear_modulus_bounds_GPa": [12.0, 17.0], "universal_anisotropy_index": 2.3, "bulk_over_shear_modulus": 2.27, "young_moduli_along_x_y_z_GPa": [55.5, 33.3, 17.9], "linear_compressibilities_along_x_y_z_per_TPa": [9.38, -0.96, 25.2], "longitudinal_sound_speed_km_per_s": 3.56, "transverse_sound_speed_km_per_s": 1.87, "mean_sound_speed_km_per_s": 2.09, "debye_temperature_K": 259, "minimum_lattice_thermal_conductivity_W_per_m_K": 0.7}, "structure": {"cell": {"a": 8.467, "b": 9.575, "c": 8.942, "beta": 92.82}, "sites": [["Ca", "4e", 0.1785, 0.0243, 0.2815], ["Bi", "4e", 0.3318, 0.0616, 0.7364], ["B", "4e", 0.0582, 0.7327, 0.5024], ["F", "4e", 0.0171, 0.1514, 0.1097], ["F", "4e", 0.0565, 0.1954, 0.4195], ["F", "4e", 0.0931, 0.0558, 0.7067], ["F", "4e", 0.1447, 0.6452, 0.6006], ["F", "4e", 0.1597, 0.6705, 0.9399], ["F", "4e", 0.3235, 0.2278, 0.2312], ["F", "4e", 0.3201, 0.0732, 0.9568], ["F", "4e", 0.3393, 0.068, 0.5113], ["F", "4e", 0.3381, 0.6438, 0.2382], ["F", "4e", 0.4295, 0.5686, 0.7497]], "relaxed_in": "r²SCAN", "starting_structure": "a guess, made by putting other elements into another crystal's structure, and relaxing or resizing it with learned potentials"}, "ground_state": {"method": "r²SCAN", "program": "dft", "energy_above_hull_meV_per_atom": 0, "magnetic_order": "none"}, "notes_on_the_results": {"notes": ["The crystal is so anisotropic that its polycrystal's shear modulus, and what follows from that, is only a rough guide."]}, "run_times": {"this_property": ["r²SCAN relaxation in a fixed cell for the elastic constants, 9 runs (52 atoms, 36 k-points): from 52 s (3 steps) to 1.7 min (5 steps) on 16 vCPUs (Intel Xeon), summing to 12 min."]}}